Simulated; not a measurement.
{"formula": "Y3Ir5B2", "space_group": "P4/mbm", "property": "plasma frequency and Fermi velocity", "method": {"name": "r²SCAN", "program": "The DFT code and BoltzTraP2 26.3.1", "known_error": "In our tests on 28 metals, its plasma frequencies missed the measured ones by 13% in the median and were mostly too high, most of all in the magnets Fe and FeSn, at 1.7 and 2.6 times the measured."}, "notes": ["BoltzTraP2 interpolated the bands from 1148 irreducible k-points. The sums over the Fermi surface are at 300 K, without spin–orbit coupling. The plasma frequency is Drude's, unscreened. All electrons are taken to have one mean free path λ, which isn't calculated. Correlations that make electrons heavier are left out."], "values": {"plasma_frequency_eV": 3.12, "rms_fermi_velocity_1e5_m_per_s": 5.08, "resistivity_times_mean_free_path_1e-16_ohm_m2": 27.5, "lowest_plasma_frequency_eV": 2.6, "highest_plasma_frequency_eV": 3.95, "resistivity_times_mean_free_path_along_best_axis_1e-16_ohm_m2": 16.3, "resistivity_times_mean_free_path_along_worst_axis_1e-16_ohm_m2": 42.0}, "structure": {"cell": {"a": 9.932, "c": 3.196}, "sites": [["Y", "2a", 0, 0, 0], ["Y", "4g", 0.1773, 0.6773, 0], ["Ir", "2c", 0, 0.5, 0.5], ["Ir", "8j", 0.0697, 0.2334, 0.5], ["B", "4g", 0.3817, 0.8817, 0]], "relaxed_in": "r²SCAN", "starting_structure": "a guess, made by putting other elements into a known structure and scaling its cell"}, "ground_state": {"method": "r²SCAN", "program": "dft", "energy_above_hull_meV_per_atom": 62, "magnetic_order": "none"}, "notes_on_the_results": {"notes": ["The plasma frequency is 2.60 eV in the ab plane and 3.95 along c, with a root mean square of 3.12. On their own k-mesh, these sums have 0.23 states per eV and atom at the Fermi level.", "The resistivity times λ is 42.0 × 10⁻¹⁶ Ω m² in the ab plane and 16.3 along c, with a harmonic mean of 27.5."]}, "run_times": {"this_property": ["r²SCAN single point with band energies, 10 runs (20 atoms, 144 k-points): from 7 s (bands at 42 k-points) to 1.9 min (bands at 574 k-points) on 16 vCPUs, summing to 7.8 min.", "BoltzTraP2, band interpolation and Boltzmann transport, 5 runs (20 atoms, 10 bands): from 3 s (84 irreducible k-points) to 10 s (1,148 irreducible k-points) on 4 vCPUs (AMD EPYC), summing to 27 s.", "Together these used 2.1 vCPU-hours."]}}